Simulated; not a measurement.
{"series": "Wet etching of Si(OSiH₃)F₂–OSiH₃ by F⁻", "what_changes": "the number of explicit waters", "about": "These values are gathered from the members' own records, and the series may have further members that aren't given here. A pair of members is compared in the methods that have both. The methods disagree on it if two put it in opposite orders, each by more than any stated margin, and it's otherwise too close to tell if one is within that margin. Signs are counted likewise. A percentage is null where the mean size is within the margin. Agreement between methods doesn't show that they're right.", "quantities": [{"quantity": "the free-energy barrier at 25 °C, in kJ/mol, as the largest rise from the separate reactants, their complex or an intermediate", "methods_and_checks": ["Each cluster is a free molecule, whose name gives the bond that breaks after a dash, or as atoms 1 and 2 of its SMILES, and one step's rate isn't a film's etch rate. The functionals' values are def2-TZVPD single points by PySCF 2.15.1, in SMD water unless another continuum is named, on B3LYP-D4's structures, which a learned potential proposed, and with B3LYP-D4's vibrations. Any CCSD(T) is Psi4 1.11's DLPNO, with MP2's correction to the basis limit and ωB97M-V's solvation. The separate reactants are the cluster alone, and the etchant with its waters, each at 1 mol/L but for water, which is pure. Every method's barrier is along the path whose top is the lowest found by ωB97M-V, though it may start from a minimum beside that path, and every method's highest free energy is on that same path, which needn't be the lowest by the other methods. These calculations missed their check against measurements. ωB97M-V's barriers are 13 kJ/mol (17%) off on average for molecules in water, and order 49 of 53 clearly different pairs rightly, but its differences are about as far off as the measured ones are large. Against films' etch rates it's 27 kJ/mol (30%) off for Si, Ge and their compounds, and 44 (54%) too low for metals' oxides. It orders only 24 of 35 clear pairs of films rightly, and wrongly makes nitride faster than silica in dilute HF, and Ge slower than Si in H₂O₂.", {"for": ["no further water molecules", "1 further water molecule"], "about": "The continuum alone hydrates a small ion too weakly, so with few waters the separate reactants lie too high, by tens of kJ/mol where there are none, and the levels above them are too low. The barrier can still be much higher, with so little water to carry a proton or hydrate the group that leaves."}], "members": [{"member": "no further water molecules", "note": "Associative. Its record lists a doubt.", "ωB97M-V": 121.6, "PBE0-D3(BJ)": 116.7, "r²SCAN-D4": 118.3, "LC-ωPBE-D3(BJ)": 124.0, "CCSD(T)": 115.6, "ωB97M-V in C-PCM": 138.9}, {"member": "1 further water molecule", "note": "Associative.", "ωB97M-V": 85.9, "PBE0-D3(BJ)": 84.3, "r²SCAN-D4": 77.7, "LC-ωPBE-D3(BJ)": 83.9, "CCSD(T)": 95.0, "ωB97M-V in C-PCM": 82.5}, {"member": "2 further water molecules", "note": "Associative.", "ωB97M-V": 64.7, "PBE0-D3(BJ)": 61.2, "r²SCAN-D4": 52.0, "LC-ωPBE-D3(BJ)": 59.7, "CCSD(T)": 76.9, "ωB97M-V in C-PCM": 62.2}, {"member": "3 further water molecules", "note": "Associative.", "ωB97M-V": 56.8, "PBE0-D3(BJ)": 53.1, "r²SCAN-D4": 41.0, "LC-ωPBE-D3(BJ)": 51.9, "CCSD(T)": 74.4, "ωB97M-V in C-PCM": 61.2}, {"member": "4 further water molecules", "note": "Associative.", "ωB97M-V": 54.7, "PBE0-D3(BJ)": 57.6, "r²SCAN-D4": 36.6, "LC-ωPBE-D3(BJ)": 59.6, "ωB97M-V in C-PCM": 51.4}, {"member": "6 further water molecules", "note": "Associative.", "ωB97M-V": 45.8, "PBE0-D3(BJ)": 49.2, "r²SCAN-D4": 37.2, "LC-ωPBE-D3(BJ)": 53.1, "ωB97M-V in C-PCM": 46.7}], "agreement": {"margin": 4.0, "all methods": {"on_each_member's_sign": {"agree": 6, "disagree": 0}, "on_each_pair's_order": {"agree": 10, "disagree": 1, "too_close_to_tell": 4}}, "PBE0-D3(BJ) against ωB97M-V": {"on_each_member's_sign": {"agree": 6, "disagree": 0}, "on_each_pair's_order": {"agree": 12, "disagree": 0, "too_close_to_tell": 3}, "mean_difference": -1.23, "mean_absolute_difference_as_percent_of_the_mean_size": 4.7, "mean_absolute_difference_in_changes_between_members_as_percent_of_their_mean_size": 13.2}, "r²SCAN-D4 against ωB97M-V": {"on_each_member's_sign": {"agree": 6, "disagree": 0}, "on_each_pair's_order": {"agree": 12, "disagree": 0, "too_close_to_tell": 3}, "mean_difference": -11.1, "mean_absolute_difference_as_percent_of_the_mean_size": 15.5, "mean_absolute_difference_in_changes_between_members_as_percent_of_their_mean_size": 21.0}, "LC-ωPBE-D3(BJ) against ωB97M-V": {"on_each_member's_sign": {"agree": 6, "disagree": 0}, "on_each_pair's_order": {"agree": 12, "disagree": 0, "too_close_to_tell": 3}, "mean_difference": 0.45, "mean_absolute_difference_as_percent_of_the_mean_size": 6.2, "mean_absolute_difference_in_changes_between_members_as_percent_of_their_mean_size": 19.8}, "ωB97M-V in C-PCM against ωB97M-V": {"on_each_member's_sign": {"agree": 6, "disagree": 0}, "on_each_pair's_order": {"agree": 13, "disagree": 0, "too_close_to_tell": 2}, "mean_difference": 2.23, "mean_absolute_difference_as_percent_of_the_mean_size": 7.4, "mean_absolute_difference_in_changes_between_members_as_percent_of_their_mean_size": 27.1}, "CCSD(T) against ωB97M-V": {"on_each_member's_sign": {"agree": 4, "disagree": 0}, "on_each_pair's_order": {"agree": 5, "disagree": 0, "too_close_to_tell": 1}, "mean_difference": 8.23, "mean_absolute_difference_as_percent_of_the_mean_size": 13.6, "mean_absolute_difference_in_changes_between_members_as_percent_of_their_mean_size": 34.3}}}, {"quantity": "the path's highest free energy above the separate reactants at 25 °C, in kJ/mol", "methods_and_checks": ["Each cluster is a free molecule, whose name gives the bond that breaks after a dash, or as atoms 1 and 2 of its SMILES, and one step's rate isn't a film's etch rate. The functionals' values are def2-TZVPD single points by PySCF 2.15.1, in SMD water unless another continuum is named, on B3LYP-D4's structures, which a learned potential proposed, and with B3LYP-D4's vibrations. Any CCSD(T) is Psi4 1.11's DLPNO, with MP2's correction to the basis limit and ωB97M-V's solvation. The separate reactants are the cluster alone, and the etchant with its waters, each at 1 mol/L but for water, which is pure. Every method's barrier is along the path whose top is the lowest found by ωB97M-V, though it may start from a minimum beside that path, and every method's highest free energy is on that same path, which needn't be the lowest by the other methods. These calculations missed their check against measurements. ωB97M-V's barriers are 13 kJ/mol (17%) off on average for molecules in water, and order 49 of 53 clearly different pairs rightly, but its differences are about as far off as the measured ones are large. Against films' etch rates it's 27 kJ/mol (30%) off for Si, Ge and their compounds, and 44 (54%) too low for metals' oxides. It orders only 24 of 35 clear pairs of films rightly, and wrongly makes nitride faster than silica in dilute HF, and Ge slower than Si in H₂O₂.", {"for": ["no further water molecules", "1 further water molecule"], "about": "The continuum alone hydrates a small ion too weakly, so with few waters the separate reactants lie too high, by tens of kJ/mol where there are none, and the levels above them are too low. The barrier can still be much higher, with so little water to carry a proton or hydrate the group that leaves."}], "members": [{"member": "no further water molecules", "ωB97M-V": 30.4, "PBE0-D3(BJ)": 32.0, "r²SCAN-D4": 20.2, "LC-ωPBE-D3(BJ)": 42.3, "CCSD(T)": 26.8, "ωB97M-V in C-PCM": 50.4}, {"member": "1 further water molecule", "ωB97M-V": 33.3, "PBE0-D3(BJ)": 40.1, "r²SCAN-D4": 30.1, "LC-ωPBE-D3(BJ)": 40.0, "CCSD(T)": 44.5, "ωB97M-V in C-PCM": 35.6}, {"member": "2 further water molecules", "ωB97M-V": 37.7, "PBE0-D3(BJ)": 44.1, "r²SCAN-D4": 31.0, "LC-ωPBE-D3(BJ)": 42.8, "CCSD(T)": 54.3, "ωB97M-V in C-PCM": 35.8}, {"member": "3 further water molecules", "ωB97M-V": 47.7, "PBE0-D3(BJ)": 52.9, "r²SCAN-D4": 31.0, "LC-ωPBE-D3(BJ)": 51.9, "CCSD(T)": 70.3, "ωB97M-V in C-PCM": 49.1}, {"member": "4 further water molecules", "ωB97M-V": 54.7, "PBE0-D3(BJ)": 57.6, "r²SCAN-D4": 36.6, "LC-ωPBE-D3(BJ)": 59.6, "ωB97M-V in C-PCM": 51.2}, {"member": "6 further water molecules", "ωB97M-V": 45.8, "PBE0-D3(BJ)": 49.2, "r²SCAN-D4": 34.5, "LC-ωPBE-D3(BJ)": 53.1, "ωB97M-V in C-PCM": 39.0}], "agreement": {"margin": 4.0, "all methods": {"on_each_member's_sign": {"agree": 6, "disagree": 0}, "on_each_pair's_order": {"agree": 2, "disagree": 3, "too_close_to_tell": 10}}, "PBE0-D3(BJ) against ωB97M-V": {"on_each_member's_sign": {"agree": 6, "disagree": 0}, "on_each_pair's_order": {"agree": 12, "disagree": 0, "too_close_to_tell": 3}, "mean_difference": 4.38, "mean_absolute_difference_as_percent_of_the_mean_size": 10.5, "mean_absolute_difference_in_changes_between_members_as_percent_of_their_mean_size": 22.2}, "r²SCAN-D4 against ωB97M-V": {"on_each_member's_sign": {"agree": 6, "disagree": 0}, "on_each_pair's_order": {"agree": 8, "disagree": 0, "too_close_to_tell": 7}, "mean_difference": -11.0, "mean_absolute_difference_as_percent_of_the_mean_size": 26.5, "mean_absolute_difference_in_changes_between_members_as_percent_of_their_mean_size": 61.1}, "LC-ωPBE-D3(BJ) against ωB97M-V": {"on_each_member's_sign": {"agree": 6, "disagree": 0}, "on_each_pair's_order": {"agree": 11, "disagree": 0, "too_close_to_tell": 4}, "mean_difference": 6.68, "mean_absolute_difference_as_percent_of_the_mean_size": 16.1, "mean_absolute_difference_in_changes_between_members_as_percent_of_their_mean_size": 27.4}, "ωB97M-V in C-PCM against ωB97M-V": {"on_each_member's_sign": {"agree": 6, "disagree": 0}, "on_each_pair's_order": {"agree": 5, "disagree": 2, "too_close_to_tell": 8}, "mean_difference": 1.92, "mean_absolute_difference_as_percent_of_the_mean_size": 14.4, "mean_absolute_difference_in_changes_between_members_as_percent_of_their_mean_size": 89.5}, "CCSD(T) against ωB97M-V": {"on_each_member's_sign": {"agree": 4, "disagree": 0}, "on_each_pair's_order": {"agree": 5, "disagree": 0, "too_close_to_tell": 1}, "mean_difference": 11.7, "mean_absolute_difference_as_percent_of_the_mean_size": 36.2, "mean_absolute_difference_in_changes_between_members_as_percent_of_their_mean_size": 149.2}}}]}